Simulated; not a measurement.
{"formula": "Ti2Rh3Sn2", "space_group": "R3m", "property": "a calculation that gave no result", "of": {"calculation": "magnetocrystalline anisotropy", "settings": {"functional": "r2SCAN", "self-consistent": false}}, "method": {"name": "magnetocrystalline anisotropy, for the crystal as relaxed in r²SCAN", "program": "dft"}, "notes": ["The remaining notes are on the crystal's structure and ground state.", "The magnetic orders were compared without spin–orbit coupling, which is strong on Rh, and can change which is lowest."], "caution": "The crystal's structure or ground state is in some doubt; see the notes after the results.", "structure": {"cell": {"a": 4.397, "c": 21.418}, "sites": [["Ti", "3a", 0, 0, 0], ["Ti", "3a", 0, 0, 0.4928], ["Rh", "3a", 0, 0, 0.1237], ["Rh", "3a", 0, 0, 0.6192], ["Rh", "3a", 0, 0, 0.8712], ["Sn", "3a", 0, 0, 0.2524], ["Sn", "3a", 0, 0, 0.7425]], "relaxed_in": "r²SCAN", "starting_structure": "a guess, made by putting other elements into another crystal's structure, and relaxing or resizing it with learned potentials"}, "ground_state": {"method": "r²SCAN", "program": "dft", "energy_above_hull_meV_per_atom": 0, "magnetic_order": "ferromagnetic"}, "notes_on_the_results": {"notes": ["The anisotropy is not settled, since the spins' response to spin–orbit coupling could not be solved.", "The remaining notes are on the crystal's structure and ground state.", "DFT often gives a metal weak moments that the real one lacks, so this one's may not be real."]}, "run_times": {"this_calculation": ["r²SCAN single point with force-theorem magnetic anisotropy, stopped by an error (7 atoms, 392 k-points, spin-polarised): 29 s on 16 vCPUs (AMD EPYC)."]}}